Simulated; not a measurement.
{"series": "Thermal ALD on tetragonal MoSi₂(112) with SiH3CH3", "what_changes": "the metal's precursor", "about": "These values are gathered from the members' own records, and the series may have further members that aren't given here. A pair of members is compared in the methods that have both. The methods disagree on it if two put it in opposite orders, each by more than any stated margin, and it's otherwise too close to tell if one is within that margin. Signs are counted likewise. A percentage is null where the mean size is within the margin. Agreement between methods doesn't show that they're right.", "quantities": [{"quantity": "the lowest temperature at which the film grows, limited or not, in K", "methods_and_checks": ["Our own mean-field simulations of thermal ALD on one face of the film, every 25 °C from 50 to 650 °C, with rate constants from plane-wave DFT: rev-vdW-DF2's structures and vibrations, and each functional's single points. The model has only the film's own surface and buries free carbon only where a quantity says so, so it can miss the decomposition that ends a real window. It assumes that by-products never return, so that an uphill cycle can run, that a dose of Si or B limits itself, and that just one layer of a compound film can react in a cycle, and mixes freely. It also assumes that H and a co-reactant's own species don't crowd the precursor's, though in DFT's layers they do. Many windows rest on that, so a note gives rev-vdW-DF2's value with shared crowding where it differs. Each cycle has its own list of steps, whose choice can change a carbon-bearing precursor's growth hundreds of times, and decide whether there is any. A full layer can jam, since a step's products need their whole size in it, which can give a false lack of growth. Growth can be very sensitive to those sizes: making one residue 7% smaller cut one cycle's a hundredfold, and giving fragments that differ only in H their own sizes, in place of one, moved some onsets by over 200 K, in several functionals alike. Growth counts as the film's where it's near its composition, the precursor doesn't go on depositing with its residues, and no one foreign solid stays favoured, with over one atom a nm² of its foreign elements on the face, through all the doses (in unlimited growth, the precursor's) of the last cycle, or of most of the last ones where they swing. One usually is after some dose, so a real film may be impure. Growth doesn't count as self-limited where a longer dose of the precursor, or of a co-reactant with Al or Zn, was found to raise the deposit steeply, to several layers. All four functionals put every checked deposition from a halide, a carbonyl or RuO4 too far uphill, by about half of its enthalpy's mean size, so a lack of growth, or etching, may be false even where they agree. This model missed our pass mark against published processes (70% of each outcome right, and temperatures within 50 K, better than guessing their median and 75% in order). So did an earlier version, whose cases guided its changes. It ran at its own doses, on flat faces, and is fitted to no case, but wasn't built blind to any. Growth counted, self-limited or not, at any temperature that the paper tried, unless one foreign solid stayed favoured. The figures are rev-vdW-DF2's. Its new cases are too few for a pass. Of 6 processes that grew the metal, it grew it in 3, but all of those are just old cases with one more dose. In 6 that grew an oxide or a nitride, it grew no metal, but nothing else either. For 7 precursors, its temperatures of decomposition were a mean 219 K from the published ones (42% of the absolute temperature; +162 K with its sign), or 120 K (23%; +40 K) if their carbon can become graphite, against 85 K for guessing their median. Many of the published ones are only upper bounds, and one is disputed. On the old cases, which are no test of the changes, it grew the metal in 19 of the 24 that did (RPBE in 4, and rev-vdW-DF2 in 2 if every adsorbate crowds every other), and wrongly in 3 of the 11 that didn't. It was off by 78 K (16%; +58 K) in 18 lowest reported temperatures of growth, against 47 K for guessing, and by 267 K (50%; +255 K) in 8 of decomposition, or 126 K (24%; +37 K) with graphite, against 86 K. Temperatures outside 50 to 650 °C count as those ends, and without graphite 9 of the 15 precursors didn't decompose below 650 °C. Most of the processes that grew the metal burn the ligands of Ru, Rh or Ir, and none confirms the model's growth from a chloride, or of a silicide or an aluminide. The model also missed our pass mark on published processes for Co, Cu, Ni, Pt, W and four nitrides, with no silicide or aluminide among them. They were listed beforehand, but the model was then changed after runs on closely related cycles, and a few weren't calculated. In rev-vdW-DF2 it grew the metal in 13 of 15 that did (7 if every adsorbate crowds every other, and 4 in RPBE), though two of those were only a Cu precursor's own decomposition. The count stayed at 13 until more of nitrogen's steps were added, which made it 14, but that came after these results had been seen, so the gain is no test. It grew the metal in just 2 of 12 more that had been set aside as poorer tests. It grew a conducting nitride in 2 of 10 that did, and only from 450 °C. Of 28 that gave an oxide, another nitride or nothing, it wrongly grew the conductor in 11 (4 with that crowding), and nothing in 14. With O₂ or O₃ as the only co-reactant, all 12 processes of Co, Cu, Ni and W really gave oxides, but it gave the metal in 7. It was off by a mean 122 K (23% of the absolute temperature; +89 K with its sign) in 11 lowest reported temperatures of growth, most of all on the nitrides, against 79 K for guessing their median. In 11 temperatures of decomposition, many only bounds and none on Cu or Ni, it was off by 264 K (51%; +264 K), or 135 K (26%; +84 K) with graphite, against 66 K. Those figures count as 650 °C the 2 that didn't grow below that, and the 7 that didn't decompose (1 with graphite)."], "members": [{"member": "Mo((CH3)3CN)2(N(CH3)2)2", "note": "None up to 923 K in r²SCAN+rVV10 and RPBE. With shared crowding, none. The cycles already deposit from 723 K in rev-vdW-DF2 (solid Si3N4), 798 K in r²SCAN+rVV10 (solid Si3N4) and 748 K in optB88-vdW (solid Si3N4), and only the favouring of that solid keeps this from counting. How much of it would form wasn't calculated. Any metal from the precursor by itself grows at this compound face's rates, though it would soon cover the face, so such growth may be false. The precursor's carbon has no sink in the model's main runs, so any that stays shuts the face, and limits the growth by assumption. A lack of deposition by the precursor alone, or a window's upper end, is therefore no sign that it's stable. In the other limit, if its carbon can also become graphite with no barrier, which may be too easy, the precursor alone first goes on depositing at 500 °C in rev-vdW-DF2. Near or below the simulated amounts of N* and Si*, DFT's layers rebuild the face or react, so their saturation is unsure, and a real face may go on reacting.", "rev-vdW-DF2": 798.0, "optB88-vdW": 848.0}, {"member": "Mo(C6H6)2", "note": "None up to 923 K in r²SCAN+rVV10 and RPBE. With shared crowding, none. The cycles already deposit from 573 K in rev-vdW-DF2 (solid SiC), 623 K in r²SCAN+rVV10 (solid SiC) and 598 K in optB88-vdW (solid SiC), and only the favouring of that solid keeps this from counting. How much of it would form wasn't calculated. Any metal from the precursor by itself grows at this compound face's rates, though it would soon cover the face, so such growth may be false. The precursor's carbon has no sink in the model's main runs, so any that stays shuts the face, and limits the growth by assumption. A lack of deposition by the precursor alone, or a window's upper end, is therefore no sign that it's stable. In the other limit, if its carbon can also become graphite with no barrier, which may be too easy, the precursor alone still stops up to 650 °C in rev-vdW-DF2. Other residues, or fragments that don't reach bare C, can still shut the face, so that is no sign of stability either. Near or below the simulated amounts of CHC* and Si*, DFT's layers rebuild the face or react, so their saturation is unsure, and a real face may go on reacting.", "rev-vdW-DF2": 898.0, "optB88-vdW": 873.0}, {"member": "Mo(CO)6", "note": "None up to 923 K in rev-vdW-DF2, r²SCAN+rVV10, optB88-vdW and RPBE. The precursor's carbon has no sink in the model's main runs, so any that stays shuts the face, and limits the growth by assumption. A lack of deposition by the precursor alone, or a window's upper end, is therefore no sign that it's stable. In the other limit, if its carbon can also become graphite with no barrier, which may be too easy, the precursor alone still stops up to 650 °C in rev-vdW-DF2. Other residues, or fragments that don't reach bare C, can still shut the face, so that is no sign of stability either. Near or below the simulated amounts of CHC* and Si*, DFT's layers rebuild the face or react, so their saturation is unsure, and a real face may go on reacting."}, {"member": "Mo(N(CH3)2)4", "note": "None up to 923 K in rev-vdW-DF2, r²SCAN+rVV10, optB88-vdW and RPBE. The cycles already deposit from 523 K in rev-vdW-DF2 (solid C), 498 K in r²SCAN+rVV10 (solid C) and 523 K in optB88-vdW (solid C), and only the favouring of that solid keeps this from counting. How much of it would form wasn't calculated. Any metal from the precursor by itself grows at this compound face's rates, though it would soon cover the face, so such growth may be false. The precursor's carbon has no sink in the model's main runs, so any that stays shuts the face, and limits the growth by assumption. A lack of deposition by the precursor alone, or a window's upper end, is therefore no sign that it's stable. In the other limit, if its carbon can also become graphite with no barrier, which may be too easy, the precursor alone first goes on depositing at 175 °C in rev-vdW-DF2. Near or below the simulated amounts of CHC*, DFT's layers rebuild the face or react, so their saturation is unsure, and a real face may go on reacting."}, {"member": "Mo(PF3)6", "note": "None up to 923 K in rev-vdW-DF2, r²SCAN+rVV10, optB88-vdW and RPBE. Near or below the simulated amounts of CHC* and Si*, DFT's layers rebuild the face or react, so their saturation is unsure, and a real face may go on reacting."}, {"member": "MoBr4", "note": "None up to 923 K in RPBE. With shared crowding, 723 K. At 350 °C rev-vdW-DF2 favours solid MoBr2 after MoBr4, by 0.09 eV an atom; and SiC after SiH3CH3, by 0.71 eV an atom. The model keeps such atoms on top, for another dose to remove, so a real film may be less pure, or that solid. Any metal from the precursor by itself grows at this compound face's rates, though it would soon cover the face, so such growth may be false. MoBr3 leaves as fast as its vapour pressure in the model allows at 400 °C in r²SCAN+rVV10. That rate is an upper bound, and the pressure can be several powers of ten off, so any etching, onset or end of growth there is unsure. In rev-vdW-DF2 at 300 to 400 °C a dose converts or removes nearly all of the main solid in the one layer within reach, so with a deeper reach it might go on. Near or below the simulated amounts of CHC* and Si*, DFT's layers rebuild the face or react, so their saturation is unsure, and a real face may go on reacting.", "rev-vdW-DF2": 598.0, "r²SCAN+rVV10": 648.0, "optB88-vdW": 623.0}, {"member": "MoCl4", "note": "None up to 923 K in RPBE. With shared crowding, 773 K. The cycles already deposit from 623 K in optB88-vdW (solid C), and only the favouring of that solid keeps this from counting. How much of it would form wasn't calculated. At 350 °C rev-vdW-DF2 favours solid MoCl2 after MoCl4, by 0.08 eV an atom; and C after SiH3CH3, by 0.78 eV an atom. The model keeps such atoms on top, for another dose to remove, so a real film may be less pure, or that solid. In rev-vdW-DF2 at 300 to 400 °C a dose converts or removes nearly all of the main solid in the one layer within reach, so with a deeper reach it might go on. Near or below the simulated amounts of CHC* and Si*, DFT's layers rebuild the face or react, so their saturation is unsure, and a real face may go on reacting.", "rev-vdW-DF2": 598.0, "r²SCAN+rVV10": 648.0, "optB88-vdW": 648.0}, {"member": "MoCl5", "note": "None up to 923 K in rev-vdW-DF2, r²SCAN+rVV10, optB88-vdW and RPBE. In rev-vdW-DF2 at 200 to 400 °C a dose converts or removes nearly all of the main solid in the one layer within reach, so with a deeper reach it might go on. Near or below the simulated amounts of CHC*, Cl* and Si*, DFT's layers rebuild the face or react, so their saturation is unsure, and a real face may go on reacting."}, {"member": "MoF5", "note": "None up to 923 K in RPBE. With shared crowding, 873 K. Any metal from the precursor by itself grows at this compound face's rates, though it would soon cover the face, so such growth may be false. That rate is an upper bound, and the pressure can be several powers of ten off, so any etching, onset or end of growth there is unsure. Growth counts as self-limited at 525 to 650 °C in rev-vdW-DF2; 275 to 650 °C in r²SCAN+rVV10; 325 to 650 °C in optB88-vdW, though it's unlimited at a lower temperature. Only thresholds tell the two apart, so it may still rise in step with the dose. Up to 400 °C the film is etched as MoF4 in only some functionals (400 °C in RPBE), so that may be their error. Near or below the simulated amounts of CHC*, F* and Si*, DFT's layers rebuild the face or react, so their saturation is unsure, and a real face may go on reacting.", "rev-vdW-DF2": 648.0, "r²SCAN+rVV10": 598.0, "optB88-vdW": 598.0}, {"member": "MoF6", "note": "None up to 923 K in RPBE. With shared crowding, 723 K. At 350 °C rev-vdW-DF2 favours solid SiC after SiH3CH3, by 0.69 eV an atom. The model keeps such atoms on top, for another dose to remove, so a real film may be less pure, or that solid. In rev-vdW-DF2 at 275 to 400 °C a dose converts or removes nearly all of the main solid in the one layer within reach, so with a deeper reach it might go on. Near or below the simulated amounts of CHC*, F* and Si*, DFT's layers rebuild the face or react, so their saturation is unsure, and a real face may go on reacting.", "rev-vdW-DF2": 573.0, "r²SCAN+rVV10": 598.0, "optB88-vdW": 598.0}, {"member": "MoH2Cp2", "note": "None up to 923 K in rev-vdW-DF2, r²SCAN+rVV10, optB88-vdW and RPBE. The cycles already deposit from 923 K in rev-vdW-DF2 (solid SiC) and 873 K in optB88-vdW (solid SiC), and only the favouring of that solid keeps this from counting. How much of it would form wasn't calculated. Any metal from the precursor by itself grows at this compound face's rates, though it would soon cover the face, so such growth may be false. The precursor's carbon has no sink in the model's main runs, so any that stays shuts the face, and limits the growth by assumption. A lack of deposition by the precursor alone, or a window's upper end, is therefore no sign that it's stable. In the other limit, if its carbon can also become graphite with no barrier, which may be too easy, the precursor alone still stops up to 650 °C in rev-vdW-DF2. Other residues, or fragments that don't reach bare C, can still shut the face, so that is no sign of stability either. Near or below the simulated amounts of Si*, DFT's layers rebuild the face or react, so their saturation is unsure, and a real face may go on reacting."}, {"member": "MoI4", "note": "None up to 923 K in RPBE. With shared crowding, none. At 350 °C rev-vdW-DF2 favours solid MoI2 after MoI4, by 0.12 eV an atom; and SiC after SiH3CH3, by 0.69 eV an atom. The model keeps such atoms on top, for another dose to remove, so a real film may be less pure, or that solid. Any metal from the precursor by itself grows at this compound face's rates, though it would soon cover the face, so such growth may be false. MoI3 leaves as fast as its vapour pressure in the model allows at 425 °C in r²SCAN+rVV10. That rate is an upper bound, and the pressure can be several powers of ten off, so any etching, onset or end of growth there is unsure. In rev-vdW-DF2 MoI4's dose is over 10,000 times its vapour pressure at 50 to 75 °C, so it would probably just condense there. The model doesn't let it, so any growth there may be false. At 325 °C in r²SCAN+rVV10 the cycles don't settle, but swing, and their mean is given. Such swings need the model's uniform layer, and may not be real. In rev-vdW-DF2 at 250 to 400 °C a dose converts or removes nearly all of the main solid in the one layer within reach, so with a deeper reach it might go on. Near or below the simulated amounts of CHC* and Si*, DFT's layers rebuild the face or react, so their saturation is unsure, and a real face may go on reacting.", "rev-vdW-DF2": 573.0, "r²SCAN+rVV10": 598.0, "optB88-vdW": 598.0}, {"member": "MoO2Br2", "note": "None up to 923 K in r²SCAN+rVV10, optB88-vdW and RPBE. The cycles already deposit from 848 K in rev-vdW-DF2 (solid SiO2) and 873 K in optB88-vdW (solid SiO2), and only the favouring of that solid keeps this from counting. How much of it would form wasn't calculated. SiO leaves as fast as its vapour pressure in the model allows at 550 to 650 °C in rev-vdW-DF2; 550 to 650 °C in optB88-vdW; 425 to 475 °C in RPBE. That rate is an upper bound, and the pressure can be several powers of ten off, so any etching, onset or end of growth there is unsure. At 325 °C in rev-vdW-DF2 the cycles don't settle, but swing, and their mean is given. Such swings need the model's uniform layer, and may not be real. Near or below the simulated amounts of O*, DFT's layers rebuild the face or react, so their saturation is unsure, and a real face may go on reacting.", "rev-vdW-DF2": 923.0}, {"member": "MoO2Cl2", "note": "None up to 923 K in r²SCAN+rVV10, optB88-vdW and RPBE. With shared crowding, none. The cycles already deposit from 848 K in rev-vdW-DF2 (solid SiO2) and 873 K in optB88-vdW (solid SiO2), and only the favouring of that solid keeps this from counting. How much of it would form wasn't calculated. SiO leaves as fast as its vapour pressure in the model allows at 550 to 650 °C in rev-vdW-DF2; 550 to 650 °C in optB88-vdW; 425 to 475 °C in RPBE. That rate is an upper bound, and the pressure can be several powers of ten off, so any etching, onset or end of growth there is unsure. At 325 °C in rev-vdW-DF2 the cycles don't settle, but swing, and their mean is given. Such swings need the model's uniform layer, and may not be real. Near or below the simulated amounts of O*, DFT's layers rebuild the face or react, so their saturation is unsure, and a real face may go on reacting.", "rev-vdW-DF2": 923.0}, {"member": "MoOCl4", "note": "None up to 923 K in rev-vdW-DF2, r²SCAN+rVV10, optB88-vdW and RPBE. The cycles already deposit from 848 K in rev-vdW-DF2 (solid SiO2) and 873 K in optB88-vdW (solid SiO2), and only the favouring of that solid keeps this from counting. How much of it would form wasn't calculated. SiO leaves as fast as its vapour pressure in the model allows at 550 to 650 °C in rev-vdW-DF2; 550 to 650 °C in optB88-vdW; 425 to 450 °C in RPBE. That rate is an upper bound, and the pressure can be several powers of ten off, so any etching, onset or end of growth there is unsure. At 350 °C in rev-vdW-DF2 the cycles don't settle, but swing, and their mean is given. Such swings need the model's uniform layer, and may not be real. Up to 400 °C the film is etched as MoOCl3 in only some functionals (175 to 400 °C in RPBE), so that may be their error. Near or below the simulated amounts of Cl* and O*, DFT's layers rebuild the face or react, so their saturation is unsure, and a real face may go on reacting."}], "agreement": {"margin": 25.0, "all methods": {"on_each_member's_sign": {"agree": 7, "disagree": 0}, "on_each_pair's_order": {"agree": 10, "disagree": 2, "too_close_to_tell": 9}}, "optB88-vdW against rev-vdW-DF2": {"on_each_member's_sign": {"agree": 7, "disagree": 0}, "on_each_pair's_order": {"agree": 10, "disagree": 1, "too_close_to_tell": 10}, "mean_difference": 14.3, "mean_absolute_difference_as_percent_of_the_mean_size": 5.3, "mean_absolute_difference_in_changes_between_members_as_percent_of_their_mean_size": 30.5}, "r²SCAN+rVV10 against rev-vdW-DF2": {"on_each_member's_sign": {"agree": 5, "disagree": 0}, "on_each_pair's_order": {"agree": 0, "disagree": 2, "too_close_to_tell": 8}, "mean_difference": 20.0, "mean_absolute_difference_as_percent_of_the_mean_size": 6.7, "mean_absolute_difference_in_changes_between_members_as_percent_of_their_mean_size": 128.6}}}, {"quantity": "the lowest temperature at which the precursor by itself goes on depositing its metal, or a carbide, nitride, oxide or phosphide of it, in K", "methods_and_checks": ["Our own mean-field simulations of thermal ALD on one face of the film, every 25 °C from 50 to 650 °C, with rate constants from plane-wave DFT: rev-vdW-DF2's structures and vibrations, and each functional's single points. The model has only the film's own surface and buries free carbon only where a quantity says so, so it can miss the decomposition that ends a real window. It assumes that by-products never return, so that an uphill cycle can run, that a dose of Si or B limits itself, and that just one layer of a compound film can react in a cycle, and mixes freely. It also assumes that H and a co-reactant's own species don't crowd the precursor's, though in DFT's layers they do. Many windows rest on that, so a note gives rev-vdW-DF2's value with shared crowding where it differs. Each cycle has its own list of steps, whose choice can change a carbon-bearing precursor's growth hundreds of times, and decide whether there is any. A full layer can jam, since a step's products need their whole size in it, which can give a false lack of growth. Growth can be very sensitive to those sizes: making one residue 7% smaller cut one cycle's a hundredfold, and giving fragments that differ only in H their own sizes, in place of one, moved some onsets by over 200 K, in several functionals alike. Growth counts as the film's where it's near its composition, the precursor doesn't go on depositing with its residues, and no one foreign solid stays favoured, with over one atom a nm² of its foreign elements on the face, through all the doses (in unlimited growth, the precursor's) of the last cycle, or of most of the last ones where they swing. One usually is after some dose, so a real film may be impure. Growth doesn't count as self-limited where a longer dose of the precursor, or of a co-reactant with Al or Zn, was found to raise the deposit steeply, to several layers. All four functionals put every checked deposition from a halide, a carbonyl or RuO4 too far uphill, by about half of its enthalpy's mean size, so a lack of growth, or etching, may be false even where they agree. This model missed our pass mark against published processes (70% of each outcome right, and temperatures within 50 K, better than guessing their median and 75% in order). So did an earlier version, whose cases guided its changes. It ran at its own doses, on flat faces, and is fitted to no case, but wasn't built blind to any. Growth counted, self-limited or not, at any temperature that the paper tried, unless one foreign solid stayed favoured. The figures are rev-vdW-DF2's. Its new cases are too few for a pass. Of 6 processes that grew the metal, it grew it in 3, but all of those are just old cases with one more dose. In 6 that grew an oxide or a nitride, it grew no metal, but nothing else either. For 7 precursors, its temperatures of decomposition were a mean 219 K from the published ones (42% of the absolute temperature; +162 K with its sign), or 120 K (23%; +40 K) if their carbon can become graphite, against 85 K for guessing their median. Many of the published ones are only upper bounds, and one is disputed. On the old cases, which are no test of the changes, it grew the metal in 19 of the 24 that did (RPBE in 4, and rev-vdW-DF2 in 2 if every adsorbate crowds every other), and wrongly in 3 of the 11 that didn't. It was off by 78 K (16%; +58 K) in 18 lowest reported temperatures of growth, against 47 K for guessing, and by 267 K (50%; +255 K) in 8 of decomposition, or 126 K (24%; +37 K) with graphite, against 86 K. Temperatures outside 50 to 650 °C count as those ends, and without graphite 9 of the 15 precursors didn't decompose below 650 °C. Most of the processes that grew the metal burn the ligands of Ru, Rh or Ir, and none confirms the model's growth from a chloride, or of a silicide or an aluminide. The model also missed our pass mark on published processes for Co, Cu, Ni, Pt, W and four nitrides, with no silicide or aluminide among them. They were listed beforehand, but the model was then changed after runs on closely related cycles, and a few weren't calculated. In rev-vdW-DF2 it grew the metal in 13 of 15 that did (7 if every adsorbate crowds every other, and 4 in RPBE), though two of those were only a Cu precursor's own decomposition. The count stayed at 13 until more of nitrogen's steps were added, which made it 14, but that came after these results had been seen, so the gain is no test. It grew the metal in just 2 of 12 more that had been set aside as poorer tests. It grew a conducting nitride in 2 of 10 that did, and only from 450 °C. Of 28 that gave an oxide, another nitride or nothing, it wrongly grew the conductor in 11 (4 with that crowding), and nothing in 14. With O₂ or O₃ as the only co-reactant, all 12 processes of Co, Cu, Ni and W really gave oxides, but it gave the metal in 7. It was off by a mean 122 K (23% of the absolute temperature; +89 K with its sign) in 11 lowest reported temperatures of growth, most of all on the nitrides, against 79 K for guessing their median. In 11 temperatures of decomposition, many only bounds and none on Cu or Ni, it was off by 264 K (51%; +264 K), or 135 K (26%; +84 K) with graphite, against 66 K. Those figures count as 650 °C the 2 that didn't grow below that, and the 7 that didn't decompose (1 with graphite)."], "members": [{"member": "Mo((CH3)3CN)2(N(CH3)2)2", "note": "No temperature can be given in RPBE. With shared crowding, 573 K. Any metal from the precursor by itself grows at this compound face's rates, though it would soon cover the face, so such growth may be false. The precursor's carbon has no sink in the model's main runs, so any that stays shuts the face, and limits the growth by assumption. A lack of deposition by the precursor alone, or a window's upper end, is therefore no sign that it's stable. In the other limit, if its carbon can also become graphite with no barrier, which may be too easy, the precursor alone first goes on depositing at 500 °C in rev-vdW-DF2. Near or below the simulated amounts of N*, DFT's layers rebuild the face or react, so their saturation is unsure, and a real face may go on reacting.", "rev-vdW-DF2": 773.0, "r²SCAN+rVV10": 523.0, "optB88-vdW": 798.0}, {"member": "Mo(C6H6)2", "note": "No temperature can be given in rev-vdW-DF2, r²SCAN+rVV10 and RPBE. Any metal from the precursor by itself grows at this compound face's rates, though it would soon cover the face, so such growth may be false. The precursor's carbon has no sink in the model's main runs, so any that stays shuts the face, and limits the growth by assumption. A lack of deposition by the precursor alone, or a window's upper end, is therefore no sign that it's stable. In the other limit, if its carbon can also become graphite with no barrier, which may be too easy, the precursor alone still stops up to 650 °C in rev-vdW-DF2. Other residues, or fragments that don't reach bare C, can still shut the face, so that is no sign of stability either. Near or below the simulated amounts of CHC*, DFT's layers rebuild the face or react, so their saturation is unsure, and a real face may go on reacting.", "optB88-vdW": 923.0}, {"member": "Mo(CO)6", "note": "No temperature can be given in rev-vdW-DF2, r²SCAN+rVV10, optB88-vdW and RPBE. The precursor's carbon has no sink in the model's main runs, so any that stays shuts the face, and limits the growth by assumption. A lack of deposition by the precursor alone, or a window's upper end, is therefore no sign that it's stable. In the other limit, if its carbon can also become graphite with no barrier, which may be too easy, the precursor alone still stops up to 650 °C in rev-vdW-DF2. Other residues, or fragments that don't reach bare C, can still shut the face, so that is no sign of stability either."}, {"member": "Mo(N(CH3)2)4", "note": "No temperature can be given in RPBE. Any metal from the precursor by itself grows at this compound face's rates, though it would soon cover the face, so such growth may be false. The precursor's carbon has no sink in the model's main runs, so any that stays shuts the face, and limits the growth by assumption. A lack of deposition by the precursor alone, or a window's upper end, is therefore no sign that it's stable. In the other limit, if its carbon can also become graphite with no barrier, which may be too easy, the precursor alone first goes on depositing at 175 °C in rev-vdW-DF2. Near or below the simulated amounts of CHC*, DFT's layers rebuild the face or react, so their saturation is unsure, and a real face may go on reacting.", "rev-vdW-DF2": 448.0, "r²SCAN+rVV10": 498.0, "optB88-vdW": 448.0}, {"member": "Mo(PF3)6", "note": "None up to 923 K in rev-vdW-DF2, r²SCAN+rVV10, optB88-vdW and RPBE."}, {"member": "MoBr4", "note": "None up to 923 K in r²SCAN+rVV10. Any metal from the precursor by itself grows at this compound face's rates, though it would soon cover the face, so such growth may be false. MoBr3 leaves as fast as its vapour pressure in the model allows at 400 °C in r²SCAN+rVV10. That rate is an upper bound, and the pressure can be several powers of ten off, so any etching, onset or end of growth there is unsure.", "rev-vdW-DF2": 798.0, "optB88-vdW": 848.0, "RPBE": 923.0}, {"member": "MoCl4", "note": "None up to 923 K in rev-vdW-DF2, r²SCAN+rVV10, optB88-vdW and RPBE. "}, {"member": "MoCl5", "note": "None up to 923 K in rev-vdW-DF2, r²SCAN+rVV10, optB88-vdW and RPBE. Near or below the simulated amounts of Cl*, DFT's layers rebuild the face or react, so their saturation is unsure, and a real face may go on reacting."}, {"member": "MoF5", "note": "None up to 923 K in RPBE. Perhaps lower in rev-vdW-DF2 and optB88-vdW. Any metal from the precursor by itself grows at this compound face's rates, though it would soon cover the face, so such growth may be false. That rate is an upper bound, and the pressure can be several powers of ten off, so any etching, onset or end of growth there is unsure. Near or below the simulated amounts of F*, DFT's layers rebuild the face or react, so their saturation is unsure, and a real face may go on reacting.", "rev-vdW-DF2": 323.0, "r²SCAN+rVV10": 398.0, "optB88-vdW": 323.0}, {"member": "MoF6", "note": "None up to 923 K in rev-vdW-DF2, r²SCAN+rVV10, optB88-vdW and RPBE. Near or below the simulated amounts of F*, DFT's layers rebuild the face or react, so their saturation is unsure, and a real face may go on reacting."}, {"member": "MoH2Cp2", "note": "No temperature can be given in rev-vdW-DF2, r²SCAN+rVV10 and RPBE. Any metal from the precursor by itself grows at this compound face's rates, though it would soon cover the face, so such growth may be false. The precursor's carbon has no sink in the model's main runs, so any that stays shuts the face, and limits the growth by assumption. A lack of deposition by the precursor alone, or a window's upper end, is therefore no sign that it's stable. In the other limit, if its carbon can also become graphite with no barrier, which may be too easy, the precursor alone still stops up to 650 °C in rev-vdW-DF2. Other residues, or fragments that don't reach bare C, can still shut the face, so that is no sign of stability either.", "optB88-vdW": 898.0}, {"member": "MoI4", "note": "Any metal from the precursor by itself grows at this compound face's rates, though it would soon cover the face, so such growth may be false. MoI3 leaves as fast as its vapour pressure in the model allows at 425 °C in r²SCAN+rVV10. That rate is an upper bound, and the pressure can be several powers of ten off, so any etching, onset or end of growth there is unsure. In rev-vdW-DF2 MoI4's dose is over 10,000 times its vapour pressure at 50 to 75 °C, so it would probably just condense there. The model doesn't let it, so any growth there may be false.", "rev-vdW-DF2": 573.0, "r²SCAN+rVV10": 598.0, "optB88-vdW": 598.0, "RPBE": 573.0}, {"member": "MoO2Br2", "note": "None up to 923 K in rev-vdW-DF2, r²SCAN+rVV10, optB88-vdW and RPBE. SiO leaves as fast as its vapour pressure in the model allows at 550 °C in rev-vdW-DF2; 450 °C in RPBE. That rate is an upper bound, and the pressure can be several powers of ten off, so any etching, onset or end of growth there is unsure. Near or below the simulated amounts of O*, DFT's layers rebuild the face or react, so their saturation is unsure, and a real face may go on reacting."}, {"member": "MoO2Cl2", "note": "None up to 923 K in rev-vdW-DF2, r²SCAN+rVV10, optB88-vdW and RPBE. SiO leaves as fast as its vapour pressure in the model allows at 550 °C in rev-vdW-DF2. That rate is an upper bound, and the pressure can be several powers of ten off, so any etching, onset or end of growth there is unsure. Near or below the simulated amounts of O*, DFT's layers rebuild the face or react, so their saturation is unsure, and a real face may go on reacting."}, {"member": "MoOCl4", "note": "None up to 923 K in rev-vdW-DF2, r²SCAN+rVV10, optB88-vdW and RPBE. Near or below the simulated amounts of Cl* and O*, DFT's layers rebuild the face or react, so their saturation is unsure, and a real face may go on reacting."}], "agreement": {"margin": 25.0, "all methods but RPBE": {"on_each_member's_sign": {"agree": 5, "disagree": 0}, "on_each_pair's_order": {"agree": 7, "disagree": 1, "too_close_to_tell": 2}}, "all methods": {"on_each_member's_sign": {"agree": 5, "disagree": 0}, "on_each_pair's_order": {"agree": 7, "disagree": 1, "too_close_to_tell": 2}}, "rev-vdW-DF2 against optB88-vdW": {"on_each_member's_sign": {"agree": 5, "disagree": 0}, "on_each_pair's_order": {"agree": 9, "disagree": 0, "too_close_to_tell": 1}, "mean_difference": -20.0, "mean_absolute_difference_as_percent_of_the_mean_size": 3.3, "mean_absolute_difference_in_changes_between_members_as_percent_of_their_mean_size": 8.9}, "r²SCAN+rVV10 against optB88-vdW": {"on_each_member's_sign": {"agree": 4, "disagree": 0}, "on_each_pair's_order": {"agree": 4, "disagree": 1, "too_close_to_tell": 1}, "mean_difference": -37.5, "mean_absolute_difference_as_percent_of_the_mean_size": 18.5, "mean_absolute_difference_in_changes_between_members_as_percent_of_their_mean_size": 69.8}, "RPBE against optB88-vdW": {"on_each_member's_sign": {"agree": 2, "disagree": 0}, "on_each_pair's_order": {"agree": 1, "disagree": 0}, "mean_difference": 25.0, "mean_absolute_difference_as_percent_of_the_mean_size": 6.9, "mean_absolute_difference_in_changes_between_members_as_percent_of_their_mean_size": 40.0}}}, {"quantity": "the lowest temperature at which one dose of the precursor by itself leaves a C atom a nm² in broken ligands, in K", "methods_and_checks": ["Our own mean-field simulations of thermal ALD on one face of the film, every 25 °C from 50 to 650 °C, with rate constants from plane-wave DFT: rev-vdW-DF2's structures and vibrations, and each functional's single points. The model has only the film's own surface and buries free carbon only where a quantity says so, so it can miss the decomposition that ends a real window. It assumes that by-products never return, so that an uphill cycle can run, that a dose of Si or B limits itself, and that just one layer of a compound film can react in a cycle, and mixes freely. It also assumes that H and a co-reactant's own species don't crowd the precursor's, though in DFT's layers they do. Many windows rest on that, so a note gives rev-vdW-DF2's value with shared crowding where it differs. Each cycle has its own list of steps, whose choice can change a carbon-bearing precursor's growth hundreds of times, and decide whether there is any. A full layer can jam, since a step's products need their whole size in it, which can give a false lack of growth. Growth can be very sensitive to those sizes: making one residue 7% smaller cut one cycle's a hundredfold, and giving fragments that differ only in H their own sizes, in place of one, moved some onsets by over 200 K, in several functionals alike. Growth counts as the film's where it's near its composition, the precursor doesn't go on depositing with its residues, and no one foreign solid stays favoured, with over one atom a nm² of its foreign elements on the face, through all the doses (in unlimited growth, the precursor's) of the last cycle, or of most of the last ones where they swing. One usually is after some dose, so a real film may be impure. Growth doesn't count as self-limited where a longer dose of the precursor, or of a co-reactant with Al or Zn, was found to raise the deposit steeply, to several layers. All four functionals put every checked deposition from a halide, a carbonyl or RuO4 too far uphill, by about half of its enthalpy's mean size, so a lack of growth, or etching, may be false even where they agree. This model missed our pass mark against published processes (70% of each outcome right, and temperatures within 50 K, better than guessing their median and 75% in order). So did an earlier version, whose cases guided its changes. It ran at its own doses, on flat faces, and is fitted to no case, but wasn't built blind to any. Growth counted, self-limited or not, at any temperature that the paper tried, unless one foreign solid stayed favoured. The figures are rev-vdW-DF2's. Its new cases are too few for a pass. Of 6 processes that grew the metal, it grew it in 3, but all of those are just old cases with one more dose. In 6 that grew an oxide or a nitride, it grew no metal, but nothing else either. For 7 precursors, its temperatures of decomposition were a mean 219 K from the published ones (42% of the absolute temperature; +162 K with its sign), or 120 K (23%; +40 K) if their carbon can become graphite, against 85 K for guessing their median. Many of the published ones are only upper bounds, and one is disputed. On the old cases, which are no test of the changes, it grew the metal in 19 of the 24 that did (RPBE in 4, and rev-vdW-DF2 in 2 if every adsorbate crowds every other), and wrongly in 3 of the 11 that didn't. It was off by 78 K (16%; +58 K) in 18 lowest reported temperatures of growth, against 47 K for guessing, and by 267 K (50%; +255 K) in 8 of decomposition, or 126 K (24%; +37 K) with graphite, against 86 K. Temperatures outside 50 to 650 °C count as those ends, and without graphite 9 of the 15 precursors didn't decompose below 650 °C. Most of the processes that grew the metal burn the ligands of Ru, Rh or Ir, and none confirms the model's growth from a chloride, or of a silicide or an aluminide. The model also missed our pass mark on published processes for Co, Cu, Ni, Pt, W and four nitrides, with no silicide or aluminide among them. They were listed beforehand, but the model was then changed after runs on closely related cycles, and a few weren't calculated. In rev-vdW-DF2 it grew the metal in 13 of 15 that did (7 if every adsorbate crowds every other, and 4 in RPBE), though two of those were only a Cu precursor's own decomposition. The count stayed at 13 until more of nitrogen's steps were added, which made it 14, but that came after these results had been seen, so the gain is no test. It grew the metal in just 2 of 12 more that had been set aside as poorer tests. It grew a conducting nitride in 2 of 10 that did, and only from 450 °C. Of 28 that gave an oxide, another nitride or nothing, it wrongly grew the conductor in 11 (4 with that crowding), and nothing in 14. With O₂ or O₃ as the only co-reactant, all 12 processes of Co, Cu, Ni and W really gave oxides, but it gave the metal in 7. It was off by a mean 122 K (23% of the absolute temperature; +89 K with its sign) in 11 lowest reported temperatures of growth, most of all on the nitrides, against 79 K for guessing their median. In 11 temperatures of decomposition, many only bounds and none on Cu or Ni, it was off by 264 K (51%; +264 K), or 135 K (26%; +84 K) with graphite, against 66 K. Those figures count as 650 °C the 2 that didn't grow below that, and the 7 that didn't decompose (1 with graphite)."], "members": [{"member": "Mo((CH3)3CN)2(N(CH3)2)2", "note": "None up to 923 K in rev-vdW-DF2, r²SCAN+rVV10, optB88-vdW and RPBE. Any metal from the precursor by itself grows at this compound face's rates, though it would soon cover the face, so such growth may be false. The precursor's carbon has no sink in the model's main runs, so any that stays shuts the face, and limits the growth by assumption. A lack of deposition by the precursor alone, or a window's upper end, is therefore no sign that it's stable. In the other limit, if its carbon can also become graphite with no barrier, which may be too easy, the precursor alone first goes on depositing at 500 °C in rev-vdW-DF2. Near or below the simulated amounts of N*, DFT's layers rebuild the face or react, so their saturation is unsure, and a real face may go on reacting."}, {"member": "Mo(C6H6)2", "note": "None up to 923 K in RPBE. Perhaps lower in rev-vdW-DF2, r²SCAN+rVV10 and optB88-vdW. Any metal from the precursor by itself grows at this compound face's rates, though it would soon cover the face, so such growth may be false. The precursor's carbon has no sink in the model's main runs, so any that stays shuts the face, and limits the growth by assumption. A lack of deposition by the precursor alone, or a window's upper end, is therefore no sign that it's stable. In the other limit, if its carbon can also become graphite with no barrier, which may be too easy, the precursor alone still stops up to 650 °C in rev-vdW-DF2. Other residues, or fragments that don't reach bare C, can still shut the face, so that is no sign of stability either. Near or below the simulated amounts of CHC*, DFT's layers rebuild the face or react, so their saturation is unsure, and a real face may go on reacting.", "rev-vdW-DF2": 323.0, "r²SCAN+rVV10": 323.0, "optB88-vdW": 323.0}, {"member": "Mo(CO)6", "note": "None up to 923 K in rev-vdW-DF2, r²SCAN+rVV10, optB88-vdW and RPBE. The precursor's carbon has no sink in the model's main runs, so any that stays shuts the face, and limits the growth by assumption. A lack of deposition by the precursor alone, or a window's upper end, is therefore no sign that it's stable. In the other limit, if its carbon can also become graphite with no barrier, which may be too easy, the precursor alone still stops up to 650 °C in rev-vdW-DF2. Other residues, or fragments that don't reach bare C, can still shut the face, so that is no sign of stability either."}, {"member": "Mo(N(CH3)2)4", "note": "None up to 923 K in RPBE. Perhaps lower in rev-vdW-DF2, r²SCAN+rVV10 and optB88-vdW. With shared crowding, none. Any metal from the precursor by itself grows at this compound face's rates, though it would soon cover the face, so such growth may be false. The precursor's carbon has no sink in the model's main runs, so any that stays shuts the face, and limits the growth by assumption. A lack of deposition by the precursor alone, or a window's upper end, is therefore no sign that it's stable. In the other limit, if its carbon can also become graphite with no barrier, which may be too easy, the precursor alone first goes on depositing at 175 °C in rev-vdW-DF2. Near or below the simulated amounts of CHC*, DFT's layers rebuild the face or react, so their saturation is unsure, and a real face may go on reacting.", "rev-vdW-DF2": 323.0, "r²SCAN+rVV10": 323.0, "optB88-vdW": 323.0}, {"member": "MoH2Cp2", "note": "None up to 923 K in RPBE. Perhaps lower in rev-vdW-DF2, r²SCAN+rVV10 and optB88-vdW. With shared crowding, 673 K. Any metal from the precursor by itself grows at this compound face's rates, though it would soon cover the face, so such growth may be false. The precursor's carbon has no sink in the model's main runs, so any that stays shuts the face, and limits the growth by assumption. A lack of deposition by the precursor alone, or a window's upper end, is therefore no sign that it's stable. In the other limit, if its carbon can also become graphite with no barrier, which may be too easy, the precursor alone still stops up to 650 °C in rev-vdW-DF2. Other residues, or fragments that don't reach bare C, can still shut the face, so that is no sign of stability either.", "rev-vdW-DF2": 323.0, "r²SCAN+rVV10": 323.0, "optB88-vdW": 323.0}], "agreement": {"margin": 25.0, "all methods": {"on_each_member's_sign": {"agree": 3, "disagree": 0}, "on_each_pair's_order": {"agree": 0, "disagree": 0, "too_close_to_tell": 3}}, "r²SCAN+rVV10 against rev-vdW-DF2": {"on_each_member's_sign": {"agree": 3, "disagree": 0}, "on_each_pair's_order": {"agree": 0, "disagree": 0, "too_close_to_tell": 3}, "mean_difference": 0.0, "mean_absolute_difference_as_percent_of_the_mean_size": 0.0, "mean_absolute_difference_in_changes_between_members_as_percent_of_their_mean_size": null}, "optB88-vdW against rev-vdW-DF2": {"on_each_member's_sign": {"agree": 3, "disagree": 0}, "on_each_pair's_order": {"agree": 0, "disagree": 0, "too_close_to_tell": 3}, "mean_difference": 0.0, "mean_absolute_difference_as_percent_of_the_mean_size": 0.0, "mean_absolute_difference_in_changes_between_members_as_percent_of_their_mean_size": null}}}, {"quantity": "the lowest temperature at which the precursor by itself goes on depositing if its carbon can also become graphite with no barrier, in K", "methods_and_checks": ["Our own mean-field simulations of thermal ALD on one face of the film, every 25 °C from 50 to 650 °C, with rate constants from plane-wave DFT: rev-vdW-DF2's structures and vibrations, and each functional's single points. The model has only the film's own surface and buries free carbon only where a quantity says so, so it can miss the decomposition that ends a real window. It assumes that by-products never return, so that an uphill cycle can run, that a dose of Si or B limits itself, and that just one layer of a compound film can react in a cycle, and mixes freely. It also assumes that H and a co-reactant's own species don't crowd the precursor's, though in DFT's layers they do. Many windows rest on that, so a note gives rev-vdW-DF2's value with shared crowding where it differs. Each cycle has its own list of steps, whose choice can change a carbon-bearing precursor's growth hundreds of times, and decide whether there is any. A full layer can jam, since a step's products need their whole size in it, which can give a false lack of growth. Growth can be very sensitive to those sizes: making one residue 7% smaller cut one cycle's a hundredfold, and giving fragments that differ only in H their own sizes, in place of one, moved some onsets by over 200 K, in several functionals alike. Growth counts as the film's where it's near its composition, the precursor doesn't go on depositing with its residues, and no one foreign solid stays favoured, with over one atom a nm² of its foreign elements on the face, through all the doses (in unlimited growth, the precursor's) of the last cycle, or of most of the last ones where they swing. One usually is after some dose, so a real film may be impure. Growth doesn't count as self-limited where a longer dose of the precursor, or of a co-reactant with Al or Zn, was found to raise the deposit steeply, to several layers. All four functionals put every checked deposition from a halide, a carbonyl or RuO4 too far uphill, by about half of its enthalpy's mean size, so a lack of growth, or etching, may be false even where they agree. This model missed our pass mark against published processes (70% of each outcome right, and temperatures within 50 K, better than guessing their median and 75% in order). So did an earlier version, whose cases guided its changes. It ran at its own doses, on flat faces, and is fitted to no case, but wasn't built blind to any. Growth counted, self-limited or not, at any temperature that the paper tried, unless one foreign solid stayed favoured. The figures are rev-vdW-DF2's. Its new cases are too few for a pass. Of 6 processes that grew the metal, it grew it in 3, but all of those are just old cases with one more dose. In 6 that grew an oxide or a nitride, it grew no metal, but nothing else either. For 7 precursors, its temperatures of decomposition were a mean 219 K from the published ones (42% of the absolute temperature; +162 K with its sign), or 120 K (23%; +40 K) if their carbon can become graphite, against 85 K for guessing their median. Many of the published ones are only upper bounds, and one is disputed. On the old cases, which are no test of the changes, it grew the metal in 19 of the 24 that did (RPBE in 4, and rev-vdW-DF2 in 2 if every adsorbate crowds every other), and wrongly in 3 of the 11 that didn't. It was off by 78 K (16%; +58 K) in 18 lowest reported temperatures of growth, against 47 K for guessing, and by 267 K (50%; +255 K) in 8 of decomposition, or 126 K (24%; +37 K) with graphite, against 86 K. Temperatures outside 50 to 650 °C count as those ends, and without graphite 9 of the 15 precursors didn't decompose below 650 °C. Most of the processes that grew the metal burn the ligands of Ru, Rh or Ir, and none confirms the model's growth from a chloride, or of a silicide or an aluminide. The model also missed our pass mark on published processes for Co, Cu, Ni, Pt, W and four nitrides, with no silicide or aluminide among them. They were listed beforehand, but the model was then changed after runs on closely related cycles, and a few weren't calculated. In rev-vdW-DF2 it grew the metal in 13 of 15 that did (7 if every adsorbate crowds every other, and 4 in RPBE), though two of those were only a Cu precursor's own decomposition. The count stayed at 13 until more of nitrogen's steps were added, which made it 14, but that came after these results had been seen, so the gain is no test. It grew the metal in just 2 of 12 more that had been set aside as poorer tests. It grew a conducting nitride in 2 of 10 that did, and only from 450 °C. Of 28 that gave an oxide, another nitride or nothing, it wrongly grew the conductor in 11 (4 with that crowding), and nothing in 14. With O₂ or O₃ as the only co-reactant, all 12 processes of Co, Cu, Ni and W really gave oxides, but it gave the metal in 7. It was off by a mean 122 K (23% of the absolute temperature; +89 K with its sign) in 11 lowest reported temperatures of growth, most of all on the nitrides, against 79 K for guessing their median. In 11 temperatures of decomposition, many only bounds and none on Cu or Ni, it was off by 264 K (51%; +264 K), or 135 K (26%; +84 K) with graphite, against 66 K. Those figures count as 650 °C the 2 that didn't grow below that, and the 7 that didn't decompose (1 with graphite)."], "members": [{"member": "Mo((CH3)3CN)2(N(CH3)2)2", "note": "No temperature can be given in RPBE. With shared crowding, 573 K. Any metal from the precursor by itself grows at this compound face's rates, though it would soon cover the face, so such growth may be false. The precursor's carbon has no sink in the model's main runs, so any that stays shuts the face, and limits the growth by assumption. A lack of deposition by the precursor alone, or a window's upper end, is therefore no sign that it's stable. In the other limit, if its carbon can also become graphite with no barrier, which may be too easy, the precursor alone first goes on depositing at 500 °C in rev-vdW-DF2. Near or below the simulated amounts of N*, DFT's layers rebuild the face or react, so their saturation is unsure, and a real face may go on reacting.", "rev-vdW-DF2": 773.0, "r²SCAN+rVV10": 523.0, "optB88-vdW": 798.0}, {"member": "Mo(C6H6)2", "note": "No temperature can be given in rev-vdW-DF2, r²SCAN+rVV10 and RPBE. With shared crowding, 923 K. Any metal from the precursor by itself grows at this compound face's rates, though it would soon cover the face, so such growth may be false. The precursor's carbon has no sink in the model's main runs, so any that stays shuts the face, and limits the growth by assumption. A lack of deposition by the precursor alone, or a window's upper end, is therefore no sign that it's stable. In the other limit, if its carbon can also become graphite with no barrier, which may be too easy, the precursor alone still stops up to 650 °C in rev-vdW-DF2. Other residues, or fragments that don't reach bare C, can still shut the face, so that is no sign of stability either. Near or below the simulated amounts of CHC*, DFT's layers rebuild the face or react, so their saturation is unsure, and a real face may go on reacting.", "optB88-vdW": 923.0}, {"member": "Mo(CO)6", "note": "No temperature can be given in rev-vdW-DF2, r²SCAN+rVV10, optB88-vdW and RPBE. The precursor's carbon has no sink in the model's main runs, so any that stays shuts the face, and limits the growth by assumption. A lack of deposition by the precursor alone, or a window's upper end, is therefore no sign that it's stable. In the other limit, if its carbon can also become graphite with no barrier, which may be too easy, the precursor alone still stops up to 650 °C in rev-vdW-DF2. Other residues, or fragments that don't reach bare C, can still shut the face, so that is no sign of stability either."}, {"member": "Mo(N(CH3)2)4", "note": "No temperature can be given in RPBE. Any metal from the precursor by itself grows at this compound face's rates, though it would soon cover the face, so such growth may be false. The precursor's carbon has no sink in the model's main runs, so any that stays shuts the face, and limits the growth by assumption. A lack of deposition by the precursor alone, or a window's upper end, is therefore no sign that it's stable. In the other limit, if its carbon can also become graphite with no barrier, which may be too easy, the precursor alone first goes on depositing at 175 °C in rev-vdW-DF2. Near or below the simulated amounts of CHC*, DFT's layers rebuild the face or react, so their saturation is unsure, and a real face may go on reacting.", "rev-vdW-DF2": 448.0, "r²SCAN+rVV10": 498.0, "optB88-vdW": 448.0}, {"member": "MoH2Cp2", "note": "No temperature can be given in rev-vdW-DF2, r²SCAN+rVV10, optB88-vdW and RPBE. Any metal from the precursor by itself grows at this compound face's rates, though it would soon cover the face, so such growth may be false. The precursor's carbon has no sink in the model's main runs, so any that stays shuts the face, and limits the growth by assumption. A lack of deposition by the precursor alone, or a window's upper end, is therefore no sign that it's stable. In the other limit, if its carbon can also become graphite with no barrier, which may be too easy, the precursor alone still stops up to 650 °C in rev-vdW-DF2. Other residues, or fragments that don't reach bare C, can still shut the face, so that is no sign of stability either."}], "agreement": {"margin": 25.0, "all methods": {"on_each_member's_sign": {"agree": 2, "disagree": 0}, "on_each_pair's_order": {"agree": 0, "disagree": 0, "too_close_to_tell": 1}}, "rev-vdW-DF2 against optB88-vdW": {"on_each_member's_sign": {"agree": 2, "disagree": 0}, "on_each_pair's_order": {"agree": 1, "disagree": 0}, "mean_difference": -12.5, "mean_absolute_difference_as_percent_of_the_mean_size": 2.0, "mean_absolute_difference_in_changes_between_members_as_percent_of_their_mean_size": 7.1}, "r²SCAN+rVV10 against optB88-vdW": {"on_each_member's_sign": {"agree": 2, "disagree": 0}, "on_each_pair's_order": {"agree": 0, "disagree": 0, "too_close_to_tell": 1}, "mean_difference": -112.0, "mean_absolute_difference_as_percent_of_the_mean_size": 26.1, "mean_absolute_difference_in_changes_between_members_as_percent_of_their_mean_size": 92.9}}}, {"quantity": "the width of the film's window of self-limited growth up to 400 °C, in K (25 for each temperature in it)", "methods_and_checks": ["Our own mean-field simulations of thermal ALD on one face of the film, every 25 °C from 50 to 650 °C, with rate constants from plane-wave DFT: rev-vdW-DF2's structures and vibrations, and each functional's single points. The model has only the film's own surface and buries free carbon only where a quantity says so, so it can miss the decomposition that ends a real window. It assumes that by-products never return, so that an uphill cycle can run, that a dose of Si or B limits itself, and that just one layer of a compound film can react in a cycle, and mixes freely. It also assumes that H and a co-reactant's own species don't crowd the precursor's, though in DFT's layers they do. Many windows rest on that, so a note gives rev-vdW-DF2's value with shared crowding where it differs. Each cycle has its own list of steps, whose choice can change a carbon-bearing precursor's growth hundreds of times, and decide whether there is any. A full layer can jam, since a step's products need their whole size in it, which can give a false lack of growth. Growth can be very sensitive to those sizes: making one residue 7% smaller cut one cycle's a hundredfold, and giving fragments that differ only in H their own sizes, in place of one, moved some onsets by over 200 K, in several functionals alike. Growth counts as the film's where it's near its composition, the precursor doesn't go on depositing with its residues, and no one foreign solid stays favoured, with over one atom a nm² of its foreign elements on the face, through all the doses (in unlimited growth, the precursor's) of the last cycle, or of most of the last ones where they swing. One usually is after some dose, so a real film may be impure. Growth doesn't count as self-limited where a longer dose of the precursor, or of a co-reactant with Al or Zn, was found to raise the deposit steeply, to several layers. All four functionals put every checked deposition from a halide, a carbonyl or RuO4 too far uphill, by about half of its enthalpy's mean size, so a lack of growth, or etching, may be false even where they agree. This model missed our pass mark against published processes (70% of each outcome right, and temperatures within 50 K, better than guessing their median and 75% in order). So did an earlier version, whose cases guided its changes. It ran at its own doses, on flat faces, and is fitted to no case, but wasn't built blind to any. Growth counted, self-limited or not, at any temperature that the paper tried, unless one foreign solid stayed favoured. The figures are rev-vdW-DF2's. Its new cases are too few for a pass. Of 6 processes that grew the metal, it grew it in 3, but all of those are just old cases with one more dose. In 6 that grew an oxide or a nitride, it grew no metal, but nothing else either. For 7 precursors, its temperatures of decomposition were a mean 219 K from the published ones (42% of the absolute temperature; +162 K with its sign), or 120 K (23%; +40 K) if their carbon can become graphite, against 85 K for guessing their median. Many of the published ones are only upper bounds, and one is disputed. On the old cases, which are no test of the changes, it grew the metal in 19 of the 24 that did (RPBE in 4, and rev-vdW-DF2 in 2 if every adsorbate crowds every other), and wrongly in 3 of the 11 that didn't. It was off by 78 K (16%; +58 K) in 18 lowest reported temperatures of growth, against 47 K for guessing, and by 267 K (50%; +255 K) in 8 of decomposition, or 126 K (24%; +37 K) with graphite, against 86 K. Temperatures outside 50 to 650 °C count as those ends, and without graphite 9 of the 15 precursors didn't decompose below 650 °C. Most of the processes that grew the metal burn the ligands of Ru, Rh or Ir, and none confirms the model's growth from a chloride, or of a silicide or an aluminide. The model also missed our pass mark on published processes for Co, Cu, Ni, Pt, W and four nitrides, with no silicide or aluminide among them. They were listed beforehand, but the model was then changed after runs on closely related cycles, and a few weren't calculated. In rev-vdW-DF2 it grew the metal in 13 of 15 that did (7 if every adsorbate crowds every other, and 4 in RPBE), though two of those were only a Cu precursor's own decomposition. The count stayed at 13 until more of nitrogen's steps were added, which made it 14, but that came after these results had been seen, so the gain is no test. It grew the metal in just 2 of 12 more that had been set aside as poorer tests. It grew a conducting nitride in 2 of 10 that did, and only from 450 °C. Of 28 that gave an oxide, another nitride or nothing, it wrongly grew the conductor in 11 (4 with that crowding), and nothing in 14. With O₂ or O₃ as the only co-reactant, all 12 processes of Co, Cu, Ni and W really gave oxides, but it gave the metal in 7. It was off by a mean 122 K (23% of the absolute temperature; +89 K with its sign) in 11 lowest reported temperatures of growth, most of all on the nitrides, against 79 K for guessing their median. In 11 temperatures of decomposition, many only bounds and none on Cu or Ni, it was off by 264 K (51%; +264 K), or 135 K (26%; +84 K) with graphite, against 66 K. Those figures count as 650 °C the 2 that didn't grow below that, and the 7 that didn't decompose (1 with graphite)."], "members": [{"member": "Mo((CH3)3CN)2(N(CH3)2)2", "note": "Any metal from the precursor by itself grows at this compound face's rates, though it would soon cover the face, so such growth may be false. The precursor's carbon has no sink in the model's main runs, so any that stays shuts the face, and limits the growth by assumption. A lack of deposition by the precursor alone, or a window's upper end, is therefore no sign that it's stable. In the other limit, if its carbon can also become graphite with no barrier, which may be too easy, the precursor alone first goes on depositing at 500 °C in rev-vdW-DF2. Near or below the simulated amounts of N* and Si*, DFT's layers rebuild the face or react, so their saturation is unsure, and a real face may go on reacting.", "rev-vdW-DF2": 0.0, "r²SCAN+rVV10": 0.0, "optB88-vdW": 0.0, "RPBE": 0.0}, {"member": "Mo(C6H6)2", "note": "Any metal from the precursor by itself grows at this compound face's rates, though it would soon cover the face, so such growth may be false. The precursor's carbon has no sink in the model's main runs, so any that stays shuts the face, and limits the growth by assumption. A lack of deposition by the precursor alone, or a window's upper end, is therefore no sign that it's stable. In the other limit, if its carbon can also become graphite with no barrier, which may be too easy, the precursor alone still stops up to 650 °C in rev-vdW-DF2. Other residues, or fragments that don't reach bare C, can still shut the face, so that is no sign of stability either. Near or below the simulated amounts of CHC* and Si*, DFT's layers rebuild the face or react, so their saturation is unsure, and a real face may go on reacting.", "rev-vdW-DF2": 0.0, "r²SCAN+rVV10": 0.0, "optB88-vdW": 0.0, "RPBE": 0.0}, {"member": "Mo(CO)6", "note": "The precursor's carbon has no sink in the model's main runs, so any that stays shuts the face, and limits the growth by assumption. A lack of deposition by the precursor alone, or a window's upper end, is therefore no sign that it's stable. In the other limit, if its carbon can also become graphite with no barrier, which may be too easy, the precursor alone still stops up to 650 °C in rev-vdW-DF2. Other residues, or fragments that don't reach bare C, can still shut the face, so that is no sign of stability either. Near or below the simulated amounts of CHC* and Si*, DFT's layers rebuild the face or react, so their saturation is unsure, and a real face may go on reacting.", "rev-vdW-DF2": 0.0, "r²SCAN+rVV10": 0.0, "optB88-vdW": 0.0, "RPBE": 0.0}, {"member": "Mo(N(CH3)2)4", "note": "Any metal from the precursor by itself grows at this compound face's rates, though it would soon cover the face, so such growth may be false. The precursor's carbon has no sink in the model's main runs, so any that stays shuts the face, and limits the growth by assumption. A lack of deposition by the precursor alone, or a window's upper end, is therefore no sign that it's stable. In the other limit, if its carbon can also become graphite with no barrier, which may be too easy, the precursor alone first goes on depositing at 175 °C in rev-vdW-DF2. Near or below the simulated amounts of CHC*, DFT's layers rebuild the face or react, so their saturation is unsure, and a real face may go on reacting.", "rev-vdW-DF2": 0.0, "r²SCAN+rVV10": 0.0, "optB88-vdW": 0.0, "RPBE": 0.0}, {"member": "Mo(PF3)6", "note": "Near or below the simulated amounts of CHC* and Si*, DFT's layers rebuild the face or react, so their saturation is unsure, and a real face may go on reacting.", "rev-vdW-DF2": 0.0, "r²SCAN+rVV10": 0.0, "optB88-vdW": 0.0, "RPBE": 0.0}, {"member": "MoBr4", "note": "With shared crowding, 0 K. At 350 °C rev-vdW-DF2 favours solid MoBr2 after MoBr4, by 0.09 eV an atom; and SiC after SiH3CH3, by 0.71 eV an atom. The model keeps such atoms on top, for another dose to remove, so a real film may be less pure, or that solid. Any metal from the precursor by itself grows at this compound face's rates, though it would soon cover the face, so such growth may be false. MoBr3 leaves as fast as its vapour pressure in the model allows at 400 °C in r²SCAN+rVV10. That rate is an upper bound, and the pressure can be several powers of ten off, so any etching, onset or end of growth there is unsure. In rev-vdW-DF2 at 300 to 400 °C a dose converts or removes nearly all of the main solid in the one layer within reach, so with a deeper reach it might go on. Near or below the simulated amounts of CHC* and Si*, DFT's layers rebuild the face or react, so their saturation is unsure, and a real face may go on reacting.", "rev-vdW-DF2": 75.0, "optB88-vdW": 75.0, "RPBE": 0.0}, {"member": "MoCl4", "note": "With shared crowding, 0 K. At 350 °C rev-vdW-DF2 favours solid MoCl2 after MoCl4, by 0.08 eV an atom; and C after SiH3CH3, by 0.78 eV an atom. The model keeps such atoms on top, for another dose to remove, so a real film may be less pure, or that solid. In rev-vdW-DF2 at 300 to 400 °C a dose converts or removes nearly all of the main solid in the one layer within reach, so with a deeper reach it might go on. Near or below the simulated amounts of CHC* and Si*, DFT's layers rebuild the face or react, so their saturation is unsure, and a real face may go on reacting.", "rev-vdW-DF2": 75.0, "RPBE": 0.0}, {"member": "MoCl5", "note": "In rev-vdW-DF2 at 200 to 400 °C a dose converts or removes nearly all of the main solid in the one layer within reach, so with a deeper reach it might go on. Near or below the simulated amounts of CHC*, Cl* and Si*, DFT's layers rebuild the face or react, so their saturation is unsure, and a real face may go on reacting.", "rev-vdW-DF2": 0.0, "r²SCAN+rVV10": 0.0, "optB88-vdW": 0.0, "RPBE": 0.0}, {"member": "MoF5", "note": "Any metal from the precursor by itself grows at this compound face's rates, though it would soon cover the face, so such growth may be false. That rate is an upper bound, and the pressure can be several powers of ten off, so any etching, onset or end of growth there is unsure. Growth counts as self-limited at 525 to 650 °C in rev-vdW-DF2; 275 to 650 °C in r²SCAN+rVV10; 325 to 650 °C in optB88-vdW, though it's unlimited at a lower temperature. Only thresholds tell the two apart, so it may still rise in step with the dose. Up to 400 °C the film is etched as MoF4 in only some functionals (400 °C in RPBE), so that may be their error. Near or below the simulated amounts of CHC*, F* and Si*, DFT's layers rebuild the face or react, so their saturation is unsure, and a real face may go on reacting.", "rev-vdW-DF2": 0.0, "RPBE": 0.0}, {"member": "MoF6", "note": "With shared crowding, 0 K. At 350 °C rev-vdW-DF2 favours solid SiC after SiH3CH3, by 0.69 eV an atom. The model keeps such atoms on top, for another dose to remove, so a real film may be less pure, or that solid. In rev-vdW-DF2 at 275 to 400 °C a dose converts or removes nearly all of the main solid in the one layer within reach, so with a deeper reach it might go on. Near or below the simulated amounts of CHC*, F* and Si*, DFT's layers rebuild the face or react, so their saturation is unsure, and a real face may go on reacting.", "RPBE": 0.0}, {"member": "MoH2Cp2", "note": "Any metal from the precursor by itself grows at this compound face's rates, though it would soon cover the face, so such growth may be false. The precursor's carbon has no sink in the model's main runs, so any that stays shuts the face, and limits the growth by assumption. A lack of deposition by the precursor alone, or a window's upper end, is therefore no sign that it's stable. In the other limit, if its carbon can also become graphite with no barrier, which may be too easy, the precursor alone still stops up to 650 °C in rev-vdW-DF2. Other residues, or fragments that don't reach bare C, can still shut the face, so that is no sign of stability either. Near or below the simulated amounts of Si*, DFT's layers rebuild the face or react, so their saturation is unsure, and a real face may go on reacting.", "rev-vdW-DF2": 0.0, "r²SCAN+rVV10": 0.0, "optB88-vdW": 0.0, "RPBE": 0.0}, {"member": "MoI4", "note": "With shared crowding, 0 K. At 350 °C rev-vdW-DF2 favours solid MoI2 after MoI4, by 0.12 eV an atom; and SiC after SiH3CH3, by 0.69 eV an atom. The model keeps such atoms on top, for another dose to remove, so a real film may be less pure, or that solid. Any metal from the precursor by itself grows at this compound face's rates, though it would soon cover the face, so such growth may be false. MoI3 leaves as fast as its vapour pressure in the model allows at 425 °C in r²SCAN+rVV10. That rate is an upper bound, and the pressure can be several powers of ten off, so any etching, onset or end of growth there is unsure. In rev-vdW-DF2 MoI4's dose is over 10,000 times its vapour pressure at 50 to 75 °C, so it would probably just condense there. The model doesn't let it, so any growth there may be false. At 325 °C in r²SCAN+rVV10 the cycles don't settle, but swing, and their mean is given. Such swings need the model's uniform layer, and may not be real. In rev-vdW-DF2 at 250 to 400 °C a dose converts or removes nearly all of the main solid in the one layer within reach, so with a deeper reach it might go on. Near or below the simulated amounts of CHC* and Si*, DFT's layers rebuild the face or react, so their saturation is unsure, and a real face may go on reacting.", "RPBE": 0.0}, {"member": "MoO2Br2", "note": "SiO leaves as fast as its vapour pressure in the model allows at 550 to 650 °C in rev-vdW-DF2; 550 to 650 °C in optB88-vdW; 425 to 475 °C in RPBE. That rate is an upper bound, and the pressure can be several powers of ten off, so any etching, onset or end of growth there is unsure. At 325 °C in rev-vdW-DF2 the cycles don't settle, but swing, and their mean is given. Such swings need the model's uniform layer, and may not be real. Near or below the simulated amounts of O*, DFT's layers rebuild the face or react, so their saturation is unsure, and a real face may go on reacting.", "rev-vdW-DF2": 0.0, "r²SCAN+rVV10": 0.0, "optB88-vdW": 0.0, "RPBE": 0.0}, {"member": "MoO2Cl2", "note": "SiO leaves as fast as its vapour pressure in the model allows at 550 to 650 °C in rev-vdW-DF2; 550 to 650 °C in optB88-vdW; 425 to 475 °C in RPBE. That rate is an upper bound, and the pressure can be several powers of ten off, so any etching, onset or end of growth there is unsure. At 325 °C in rev-vdW-DF2 the cycles don't settle, but swing, and their mean is given. Such swings need the model's uniform layer, and may not be real. Near or below the simulated amounts of O*, DFT's layers rebuild the face or react, so their saturation is unsure, and a real face may go on reacting.", "rev-vdW-DF2": 0.0, "r²SCAN+rVV10": 0.0, "optB88-vdW": 0.0, "RPBE": 0.0}, {"member": "MoOCl4", "note": "SiO leaves as fast as its vapour pressure in the model allows at 550 to 650 °C in rev-vdW-DF2; 550 to 650 °C in optB88-vdW; 425 to 450 °C in RPBE. That rate is an upper bound, and the pressure can be several powers of ten off, so any etching, onset or end of growth there is unsure. At 350 °C in rev-vdW-DF2 the cycles don't settle, but swing, and their mean is given. Such swings need the model's uniform layer, and may not be real. Up to 400 °C the film is etched as MoOCl3 in only some functionals (175 to 400 °C in RPBE), so that may be their error. Near or below the simulated amounts of Cl* and O*, DFT's layers rebuild the face or react, so their saturation is unsure, and a real face may go on reacting.", "rev-vdW-DF2": 0.0, "r²SCAN+rVV10": 0.0, "optB88-vdW": 0.0, "RPBE": 0.0}]}]}